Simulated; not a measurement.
{"series": "Local modes of B_Si–C_i(0) across hosts", "what_changes": "the host", "about": "These values are gathered from the members' own records, and the series may have further members that aren't given here. A pair of members is compared in the methods that have both. The methods disagree on it if two put it in opposite orders, each by more than any stated margin, and it's otherwise too close to tell if one is within that margin. Signs are counted likewise. A percentage is null where the mean size is within the margin. Agreement between methods doesn't show that they're right.", "quantities": [{"quantity": "the harmonic wavenumber of the highest local vibrational mode of the defect's light atoms and their neighbours, in cm⁻¹", "methods_and_checks": ["Plane-wave PAW DFT in VASP, by finite displacements, in cells of 64 to 224 sites. Each method relaxes the defect itself, on one fixed lattice. A mode counts as local only outside the host's phonon bands, so a defect with none may still vibrate faster than one whose mode lies in a gap between them. Another method's value is for the mode that is highest in r²SCAN, though it may not be that method's own highest. It's r²SCAN's value times their ratio, which may be from a smaller cell or fewer k-points. A small v is a vacancy. For modes of heavier atoms, r²SCAN passed a check against 45 measured lines in semiconductors, with none in an oxide. It found no mode for one. Its harmonic values of the rest were 2.0% off on average and 9% at worst, and its changes between defects in one host were 8% off, with the right sign in 269 of the 270 that were over 3%. HSE06 was about 2% off, and PBEsol and RPBE 3 to 4% too low."], "members": [{"member": "4H-SiC", "note": "In r²SCAN it lies 45% above the host's phonon bands. The light atom with the largest share is C (52%), which is nearest to B at 1.46 Å and C at 1.52 Å.", "r²SCAN": 1390.0, "HSE06": 1402.0, "PBEsol": 1351.0, "RPBE": 1359.0}, {"member": "silicon", "note": "In r²SCAN it lies 124% above the host's phonon bands. The light atom with the largest share is B (50%), which is nearest to C at 1.47 Å and Si at 2.04 Å.", "r²SCAN": 1161.0, "HSE06": 1174.0, "PBEsol": 1148.0, "RPBE": 1144.0}], "agreement": {"margin": 10.0, "all methods": {"on_each_member's_sign": {"agree": 2, "disagree": 0}, "on_each_pair's_order": {"agree": 1, "disagree": 0}}, "HSE06 against r²SCAN": {"on_each_member's_sign": {"agree": 2, "disagree": 0}, "on_each_pair's_order": {"agree": 1, "disagree": 0}, "mean_difference": 12.5, "mean_absolute_difference_as_percent_of_the_mean_size": 1.0, "mean_absolute_difference_in_changes_between_members_as_percent_of_their_mean_size": 0.4}, "PBEsol against r²SCAN": {"on_each_member's_sign": {"agree": 2, "disagree": 0}, "on_each_pair's_order": {"agree": 1, "disagree": 0}, "mean_difference": -26.0, "mean_absolute_difference_as_percent_of_the_mean_size": 2.0, "mean_absolute_difference_in_changes_between_members_as_percent_of_their_mean_size": 11.4}, "RPBE against r²SCAN": {"on_each_member's_sign": {"agree": 2, "disagree": 0}, "on_each_pair's_order": {"agree": 1, "disagree": 0}, "mean_difference": -24.0, "mean_absolute_difference_as_percent_of_the_mean_size": 1.9, "mean_absolute_difference_in_changes_between_members_as_percent_of_their_mean_size": 6.1}}}]}